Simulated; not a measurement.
{"series": "Thermal ALD from MoCl5 and H2", "what_changes": "the film or its face", "about": "These values are gathered from the members' own records, and the series may have further members that aren't given here. A pair of members is compared in the methods that have both. The methods disagree on it if two put it in opposite orders, each by more than any stated margin, and it's otherwise too close to tell if one is within that margin. Signs are counted likewise. A percentage is null where the mean size is within the margin. Agreement between methods doesn't show that they're right.", "quantities": [{"quantity": "the lowest temperature at which the film grows, limited or not, in K", "methods_and_checks": ["Our own mean-field simulations of thermal ALD on one face of the film, every 25 °C from 50 to 650 °C, with rate constants from plane-wave DFT: rev-vdW-DF2's structures and vibrations, and each functional's single points. Doses are 10 Pa of the precursor for 2 s and 100 Pa of each co-reactant for 10 s. optB88-vdW is close kin to rev-vdW-DF2, and RPBE has no dispersion, which can give a molecule a false barrier to landing. The model has only the film's own surface and buries free carbon only where a quantity says so, so it can miss the decomposition that ends a real window. It assumes that by-products never return, so that an uphill cycle can run, that a dose of Si or B limits itself, and that just one layer of a compound film can react in a cycle, and mixes freely. It also assumes that H and a co-reactant's own species don't crowd the precursor's, though in DFT's layers they do. Many windows rest on that, so a note gives rev-vdW-DF2's value with shared crowding where it differs. Each cycle has its own list of steps, whose choice can change a carbon-bearing precursor's growth hundreds of times, and decide whether there is any. A full layer can jam, since a step's products need their whole size in it, which can give a false lack of growth. Growth can be very sensitive to those sizes: making one residue 7% smaller cut one cycle's a hundredfold, and giving fragments that differ only in H their own sizes, in place of one, moved some onsets by over 200 K, in several functionals alike. Growth counts as the film's where it's near its composition, the precursor doesn't go on depositing with its residues, and no one foreign solid stays favoured, with over one atom a nm² of its foreign elements on the face, through all the doses (in unlimited growth, the precursor's) of the last cycle, or of most of the last ones where they swing. One usually is after some dose, so a real film may be impure. Growth doesn't count as self-limited where a longer dose of the precursor, or of a co-reactant with Al or Zn, was found to raise the deposit steeply, to several layers. All four functionals put every checked deposition from a halide, a carbonyl or RuO4 too far uphill, by about half of its enthalpy's mean size, so a lack of growth, or etching, may be false even where they agree. This model missed our pass mark against published processes (70% of each outcome right, and temperatures within 50 K, better than guessing their median and 75% in order). So did an earlier version, whose cases guided its changes. It ran at its own doses, on flat faces, and is fitted to no case, but wasn't built blind to any. Growth counted, self-limited or not, at any temperature that the paper tried, unless one foreign solid stayed favoured. The figures are rev-vdW-DF2's. Its new cases are too few for a pass. Of 6 processes that grew the metal, it grew it in 3, but all of those are just old cases with one more dose. In 6 that grew an oxide or a nitride, it grew no metal, but nothing else either. For 7 precursors, its temperatures of decomposition were a mean 219 K from the published ones (42% of the absolute temperature; +162 K with its sign), or 120 K (23%; +40 K) if their carbon can become graphite, against 85 K for guessing their median. Many of the published ones are only upper bounds, and one is disputed. On the old cases, which are no test of the changes, it grew the metal in 19 of the 24 that did (RPBE in 4, and rev-vdW-DF2 in 2 if every adsorbate crowds every other), and wrongly in 3 of the 11 that didn't. It was off by 78 K (16%; +58 K) in 18 lowest reported temperatures of growth, against 47 K for guessing, and by 267 K (50%; +255 K) in 8 of decomposition, or 126 K (24%; +37 K) with graphite, against 86 K. Temperatures outside 50 to 650 °C count as those ends, and without graphite 9 of the 15 precursors didn't decompose below 650 °C. Most of the processes that grew the metal burn the ligands of Ru, Rh or Ir, and none confirms the model's growth from a chloride, or of a silicide or an aluminide. The model also missed our pass mark on published processes for Co, Cu, Ni, Pt, W and four nitrides, with no silicide or aluminide among them. They were listed beforehand, but the model was then changed after runs on closely related cycles, and a few weren't calculated. In rev-vdW-DF2 it grew the metal in 13 of 15 that did (7 if every adsorbate crowds every other, and 4 in RPBE), though two of those were only a Cu precursor's own decomposition. The count stayed at 13 until more of nitrogen's steps were added, which made it 14, but that came after these results had been seen, so the gain is no test. It grew the metal in just 2 of 12 more that had been set aside as poorer tests. It grew a conducting nitride in 2 of 10 that did, and only from 450 °C. Of 28 that gave an oxide, another nitride or nothing, it wrongly grew the conductor in 11 (4 with that crowding), and nothing in 14. With O₂ or O₃ as the only co-reactant, all 12 processes of Co, Cu, Ni and W really gave oxides, but it gave the metal in 7. It was off by a mean 122 K (23% of the absolute temperature; +89 K with its sign) in 11 lowest reported temperatures of growth, most of all on the nitrides, against 79 K for guessing their median. In 11 temperatures of decomposition, many only bounds and none on Cu or Ni, it was off by 264 K (51%; +264 K), or 135 K (26%; +84 K) with graphite, against 66 K. Those figures count as 650 °C the 2 that didn't grow below that, and the 7 that didn't decompose (1 with graphite)."], "members": [{"member": "Mo(110)", "note": "With shared crowding, 773 K. At 425 °C rev-vdW-DF2 favours solid MoCl2 after MoCl5, by 0.36 eV an atom. The model keeps such atoms on top, for another dose to remove, so a real film may be less pure, or that solid. MoCl4 leaves as fast as its vapour pressure in the model allows at 50 °C in optB88-vdW. That rate is an upper bound, and the pressure can be several powers of ten off, so any etching, onset or end of growth there is unsure.", "rev-vdW-DF2": 698.0, "r²SCAN+rVV10": 773.0, "optB88-vdW": 698.0, "RPBE": 623.0}, {"member": "Mo(111)", "note": "None up to 923 K in rev-vdW-DF2, r²SCAN+rVV10, optB88-vdW and RPBE. MoCl4 leaves as fast as its vapour pressure in the model allows at 75 °C in optB88-vdW. That rate is an upper bound, and the pressure can be several powers of ten off, so any etching, onset or end of growth there is unsure."}, {"member": "Mo(321)", "note": "None up to 923 K in RPBE. With shared crowding, none. At 450 °C rev-vdW-DF2 favours solid MoCl2 after MoCl5, by 0.34 eV an atom. The model keeps such atoms on top, for another dose to remove, so a real film may be less pure, or that solid. Its outcome depends on steps whose tops weren't found. In the model all sites are alike, and each fragment and top has the best place that was found, so on this face every site can act as the step's edge, and the terraces have no paths of their own. Up to 400 °C the film is etched as MoCl4 in only some functionals (250 to 400 °C in RPBE), so that may be their error.", "rev-vdW-DF2": 723.0, "r²SCAN+rVV10": 798.0, "optB88-vdW": 773.0}], "agreement": {"margin": 25.0, "all methods but RPBE": {"on_each_member's_sign": {"agree": 2, "disagree": 0}, "on_each_pair's_order": {"agree": 0, "disagree": 0, "too_close_to_tell": 1}}, "all methods": {"on_each_member's_sign": {"agree": 2, "disagree": 0}, "on_each_pair's_order": {"agree": 0, "disagree": 0, "too_close_to_tell": 1}}, "r²SCAN+rVV10 against rev-vdW-DF2": {"on_each_member's_sign": {"agree": 2, "disagree": 0}, "on_each_pair's_order": {"agree": 0, "disagree": 0, "too_close_to_tell": 1}, "mean_difference": 75.0, "mean_absolute_difference_as_percent_of_the_mean_size": 10.6, "mean_absolute_difference_in_changes_between_members_as_percent_of_their_mean_size": null}, "optB88-vdW against rev-vdW-DF2": {"on_each_member's_sign": {"agree": 2, "disagree": 0}, "on_each_pair's_order": {"agree": 0, "disagree": 0, "too_close_to_tell": 1}, "mean_difference": 25.0, "mean_absolute_difference_as_percent_of_the_mean_size": 3.5, "mean_absolute_difference_in_changes_between_members_as_percent_of_their_mean_size": null}}}, {"quantity": "the width of the film's window of self-limited growth up to 400 °C, in K (25 for each temperature in it)", "methods_and_checks": ["Our own mean-field simulations of thermal ALD on one face of the film, every 25 °C from 50 to 650 °C, with rate constants from plane-wave DFT: rev-vdW-DF2's structures and vibrations, and each functional's single points. Doses are 10 Pa of the precursor for 2 s and 100 Pa of each co-reactant for 10 s. optB88-vdW is close kin to rev-vdW-DF2, and RPBE has no dispersion, which can give a molecule a false barrier to landing. The model has only the film's own surface and buries free carbon only where a quantity says so, so it can miss the decomposition that ends a real window. It assumes that by-products never return, so that an uphill cycle can run, that a dose of Si or B limits itself, and that just one layer of a compound film can react in a cycle, and mixes freely. It also assumes that H and a co-reactant's own species don't crowd the precursor's, though in DFT's layers they do. Many windows rest on that, so a note gives rev-vdW-DF2's value with shared crowding where it differs. Each cycle has its own list of steps, whose choice can change a carbon-bearing precursor's growth hundreds of times, and decide whether there is any. A full layer can jam, since a step's products need their whole size in it, which can give a false lack of growth. Growth can be very sensitive to those sizes: making one residue 7% smaller cut one cycle's a hundredfold, and giving fragments that differ only in H their own sizes, in place of one, moved some onsets by over 200 K, in several functionals alike. Growth counts as the film's where it's near its composition, the precursor doesn't go on depositing with its residues, and no one foreign solid stays favoured, with over one atom a nm² of its foreign elements on the face, through all the doses (in unlimited growth, the precursor's) of the last cycle, or of most of the last ones where they swing. One usually is after some dose, so a real film may be impure. Growth doesn't count as self-limited where a longer dose of the precursor, or of a co-reactant with Al or Zn, was found to raise the deposit steeply, to several layers. All four functionals put every checked deposition from a halide, a carbonyl or RuO4 too far uphill, by about half of its enthalpy's mean size, so a lack of growth, or etching, may be false even where they agree. This model missed our pass mark against published processes (70% of each outcome right, and temperatures within 50 K, better than guessing their median and 75% in order). So did an earlier version, whose cases guided its changes. It ran at its own doses, on flat faces, and is fitted to no case, but wasn't built blind to any. Growth counted, self-limited or not, at any temperature that the paper tried, unless one foreign solid stayed favoured. The figures are rev-vdW-DF2's. Its new cases are too few for a pass. Of 6 processes that grew the metal, it grew it in 3, but all of those are just old cases with one more dose. In 6 that grew an oxide or a nitride, it grew no metal, but nothing else either. For 7 precursors, its temperatures of decomposition were a mean 219 K from the published ones (42% of the absolute temperature; +162 K with its sign), or 120 K (23%; +40 K) if their carbon can become graphite, against 85 K for guessing their median. Many of the published ones are only upper bounds, and one is disputed. On the old cases, which are no test of the changes, it grew the metal in 19 of the 24 that did (RPBE in 4, and rev-vdW-DF2 in 2 if every adsorbate crowds every other), and wrongly in 3 of the 11 that didn't. It was off by 78 K (16%; +58 K) in 18 lowest reported temperatures of growth, against 47 K for guessing, and by 267 K (50%; +255 K) in 8 of decomposition, or 126 K (24%; +37 K) with graphite, against 86 K. Temperatures outside 50 to 650 °C count as those ends, and without graphite 9 of the 15 precursors didn't decompose below 650 °C. Most of the processes that grew the metal burn the ligands of Ru, Rh or Ir, and none confirms the model's growth from a chloride, or of a silicide or an aluminide. The model also missed our pass mark on published processes for Co, Cu, Ni, Pt, W and four nitrides, with no silicide or aluminide among them. They were listed beforehand, but the model was then changed after runs on closely related cycles, and a few weren't calculated. In rev-vdW-DF2 it grew the metal in 13 of 15 that did (7 if every adsorbate crowds every other, and 4 in RPBE), though two of those were only a Cu precursor's own decomposition. The count stayed at 13 until more of nitrogen's steps were added, which made it 14, but that came after these results had been seen, so the gain is no test. It grew the metal in just 2 of 12 more that had been set aside as poorer tests. It grew a conducting nitride in 2 of 10 that did, and only from 450 °C. Of 28 that gave an oxide, another nitride or nothing, it wrongly grew the conductor in 11 (4 with that crowding), and nothing in 14. With O₂ or O₃ as the only co-reactant, all 12 processes of Co, Cu, Ni and W really gave oxides, but it gave the metal in 7. It was off by a mean 122 K (23% of the absolute temperature; +89 K with its sign) in 11 lowest reported temperatures of growth, most of all on the nitrides, against 79 K for guessing their median. In 11 temperatures of decomposition, many only bounds and none on Cu or Ni, it was off by 264 K (51%; +264 K), or 135 K (26%; +84 K) with graphite, against 66 K. Those figures count as 650 °C the 2 that didn't grow below that, and the 7 that didn't decompose (1 with graphite)."], "members": [{"member": "Mo(110)", "note": "MoCl4 leaves as fast as its vapour pressure in the model allows at 50 °C in optB88-vdW. That rate is an upper bound, and the pressure can be several powers of ten off, so any etching, onset or end of growth there is unsure.", "rev-vdW-DF2": 0.0, "r²SCAN+rVV10": 0.0, "optB88-vdW": 0.0, "RPBE": 75.0}, {"member": "Mo(111)", "note": "MoCl4 leaves as fast as its vapour pressure in the model allows at 75 °C in optB88-vdW. That rate is an upper bound, and the pressure can be several powers of ten off, so any etching, onset or end of growth there is unsure.", "rev-vdW-DF2": 0.0, "r²SCAN+rVV10": 0.0, "optB88-vdW": 0.0, "RPBE": 0.0}, {"member": "Mo(321)", "note": "Its outcome depends on steps whose tops weren't found. In the model all sites are alike, and each fragment and top has the best place that was found, so on this face every site can act as the step's edge, and the terraces have no paths of their own. Up to 400 °C the film is etched as MoCl4 in only some functionals (250 to 400 °C in RPBE), so that may be their error.", "rev-vdW-DF2": 0.0, "r²SCAN+rVV10": 0.0, "optB88-vdW": 0.0, "RPBE": 0.0}], "agreement": {"margin": 25.0, "all methods but RPBE": {"on_each_member's_sign": {"agree": 0, "disagree": 0, "too_close_to_tell": 3}, "on_each_pair's_order": {"agree": 0, "disagree": 0, "too_close_to_tell": 3}}, "all methods": {"on_each_member's_sign": {"agree": 0, "disagree": 0, "too_close_to_tell": 3}, "on_each_pair's_order": {"agree": 0, "disagree": 0, "too_close_to_tell": 3}}, "r²SCAN+rVV10 against rev-vdW-DF2": {"on_each_member's_sign": {"agree": 0, "disagree": 0, "too_close_to_tell": 3}, "on_each_pair's_order": {"agree": 0, "disagree": 0, "too_close_to_tell": 3}, "mean_difference": 0.0, "mean_absolute_difference_as_percent_of_the_mean_size": null, "mean_absolute_difference_in_changes_between_members_as_percent_of_their_mean_size": null}, "optB88-vdW against rev-vdW-DF2": {"on_each_member's_sign": {"agree": 0, "disagree": 0, "too_close_to_tell": 3}, "on_each_pair's_order": {"agree": 0, "disagree": 0, "too_close_to_tell": 3}, "mean_difference": 0.0, "mean_absolute_difference_as_percent_of_the_mean_size": null, "mean_absolute_difference_in_changes_between_members_as_percent_of_their_mean_size": null}, "RPBE against rev-vdW-DF2": {"on_each_member's_sign": {"agree": 0, "disagree": 0, "too_close_to_tell": 3}, "on_each_pair's_order": {"agree": 0, "disagree": 0, "too_close_to_tell": 3}, "mean_difference": 25.0, "mean_absolute_difference_as_percent_of_the_mean_size": null, "mean_absolute_difference_in_changes_between_members_as_percent_of_their_mean_size": null}}}]}